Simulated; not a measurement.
{"series": "Ordered monolayers: R = ethyl; R–COOH → RCOO* + H*", "what_changes": "the face", "about": "These values are gathered from the members' own records, and the series may have further members that aren't given here. A pair of members is compared in the methods that have both. The methods disagree on it if two put it in opposite orders, each by more than any stated margin, and it's otherwise too close to tell if one is within that margin. Signs are counted likewise. A percentage is null where the mean size is within the margin. Agreement between methods doesn't show that they're right.", "quantities": [{"quantity": "the energy of the equation, per molecule, in eV", "methods_and_checks": ["Plane-wave PAW DFT in VASP 6.6.1, at 0 K with no vibrations. rev-vdW-DF2 relaxed the structures, and r²SCAN+rVV10, optB88-vdW and BEEF-vdW are single points on those. Each member's value is that of its density nearest to close packing, of up to three, leaving out any so crowded that a sparser layer is over 0.1 eV lower per molecule and lower even per area, and if possible any with an unbound molecule. Its note gives that density, which also moves its values. These calculations missed our marks against measured monolayers, as their changes of work function are off by 69 to 87%, mostly too negative, and their energies are unchecked. A second, harder search of 55 random layers found a packing over 0.1 eV lower for 3 of them, by up to 0.3 eV (16%). It moved their changes of work function, which depend strongly on the packing, by about 0.14 eV (12%) on average, and by up to 1.6 eV."], "members": [{"member": "bare AlN(10-10)", "note": "At 4.32 molecules per nm².", "rev-vdW-DF2": -4.12, "r²SCAN+rVV10": -4.37, "optB88-vdW": -4.33, "BEEF-vdW": -3.95}, {"member": "bare Cu₂O(111)", "note": "At 3.23 molecules per nm². Protons moved as it relaxed. In each cell the molecules have given none to the face, where by the equation they give 1. The values are of the relaxed structure. One of the face's Cu has moved by 1.3 Å under the layer, and the values include that change of the face.", "rev-vdW-DF2": -1.64, "r²SCAN+rVV10": -1.75, "optB88-vdW": -1.76, "BEEF-vdW": -1.36}, {"member": "bare GaN(10-10)", "note": "At 4.06 molecules per nm².", "rev-vdW-DF2": -3.22, "r²SCAN+rVV10": -3.49, "optB88-vdW": -3.43, "BEEF-vdW": -3.04}, {"member": "bare anatase TiO₂(101)", "note": "At 5.17 molecules per nm². Protons moved as it relaxed. In each cell the molecules have given 1 to the face, where by the equation they give 2. The values are of the relaxed structure.", "rev-vdW-DF2": -1.33, "r²SCAN+rVV10": -1.46, "optB88-vdW": -1.51, "BEEF-vdW": -1.01}, {"member": "bare monoclinic HfO₂(-111)", "note": "At 4.58 molecules per nm².", "rev-vdW-DF2": -2.14, "r²SCAN+rVV10": -2.36, "optB88-vdW": -2.31, "BEEF-vdW": -1.73}, {"member": "bare monoclinic HfO₂(001)", "note": "At 3.79 molecules per nm². One of the face's O has moved by 0.8 Å under the layer, and the values include that change of the face.", "rev-vdW-DF2": -2.41, "r²SCAN+rVV10": -2.69, "optB88-vdW": -2.6, "BEEF-vdW": -1.77}, {"member": "bare monoclinic WO₃(001)", "note": "At 3.69 molecules per nm². Protons moved as it relaxed. In each cell the molecules have given none to the face, where by the equation they give 2. The values are of the relaxed structure.", "rev-vdW-DF2": -1.39, "r²SCAN+rVV10": -1.5, "optB88-vdW": -1.57, "BEEF-vdW": -0.95}, {"member": "bare monoclinic ZrO₂(-111)", "note": "At 4.51 molecules per nm².", "rev-vdW-DF2": -1.97, "r²SCAN+rVV10": -2.2, "optB88-vdW": -2.15, "BEEF-vdW": -1.56}, {"member": "bare rutile SnO₂(110)", "note": "At 3.11 molecules per nm².", "rev-vdW-DF2": -2.43, "r²SCAN+rVV10": -2.76, "optB88-vdW": -2.6, "BEEF-vdW": -2.1}, {"member": "bare rutile TiO₂(110)", "note": "At 3.49 molecules per nm². Protons moved as it relaxed. In each cell the molecules have given 1 to the face, where by the equation they give 2. The values are of the relaxed structure.", "rev-vdW-DF2": -1.73, "r²SCAN+rVV10": -1.93, "optB88-vdW": -1.9, "BEEF-vdW": -1.27}, {"member": "bare wurtzite ZnO(10-10)", "note": "At 4.47 molecules per nm².", "rev-vdW-DF2": -2.08, "r²SCAN+rVV10": -2.26, "optB88-vdW": -2.26, "BEEF-vdW": -1.88}, {"member": "bare α-Al₂O₃(0001)", "note": "At 5.11 molecules per nm².", "rev-vdW-DF2": -2.3, "r²SCAN+rVV10": -2.45, "optB88-vdW": -2.5, "BEEF-vdW": -2.02}], "agreement": {"margin": 0.1, "all methods": {"on_each_member's_sign": {"agree": 12, "disagree": 0}, "on_each_pair's_order": {"agree": 56, "disagree": 2, "too_close_to_tell": 8}}, "r²SCAN+rVV10 against rev-vdW-DF2": {"on_each_member's_sign": {"agree": 12, "disagree": 0}, "on_each_pair's_order": {"agree": 60, "disagree": 0, "too_close_to_tell": 6}, "mean_difference": -0.205, "mean_absolute_difference_as_percent_of_the_mean_size": 9.2, "mean_absolute_difference_in_changes_between_members_as_percent_of_their_mean_size": 9.8}, "optB88-vdW against rev-vdW-DF2": {"on_each_member's_sign": {"agree": 12, "disagree": 0}, "on_each_pair's_order": {"agree": 60, "disagree": 0, "too_close_to_tell": 6}, "mean_difference": -0.18, "mean_absolute_difference_as_percent_of_the_mean_size": 8.1, "mean_absolute_difference_in_changes_between_members_as_percent_of_their_mean_size": 2.9}, "BEEF-vdW against rev-vdW-DF2": {"on_each_member's_sign": {"agree": 12, "disagree": 0}, "on_each_pair's_order": {"agree": 58, "disagree": 2, "too_close_to_tell": 6}, "mean_difference": 0.343, "mean_absolute_difference_as_percent_of_the_mean_size": 15.4, "mean_absolute_difference_in_changes_between_members_as_percent_of_their_mean_size": 18.2}}}, {"quantity": "the change of work function, in eV", "methods_and_checks": ["Plane-wave PAW DFT in VASP 6.6.1, at 0 K with no vibrations. rev-vdW-DF2 relaxed the structures, and r²SCAN+rVV10, optB88-vdW and BEEF-vdW are single points on those. Each member's value is that of its density nearest to close packing, of up to three, leaving out any so crowded that a sparser layer is over 0.1 eV lower per molecule and lower even per area, and if possible any with an unbound molecule. Its note gives that density, which also moves its values. These calculations missed our marks against measured monolayers, as their changes of work function are off by 69 to 87%, mostly too negative, and their energies are unchecked. A second, harder search of 55 random layers found a packing over 0.1 eV lower for 3 of them, by up to 0.3 eV (16%). It moved their changes of work function, which depend strongly on the packing, by about 0.14 eV (12%) on average, and by up to 1.6 eV."], "members": [{"member": "bare AlN(10-10)", "note": "At 4.32 molecules per nm².", "rev-vdW-DF2": -0.9, "r²SCAN+rVV10": -0.88, "optB88-vdW": -0.89, "BEEF-vdW": -0.76}, {"member": "bare Cu₂O(111)", "note": "At 3.23 molecules per nm². Protons moved as it relaxed. In each cell the molecules have given none to the face, where by the equation they give 1. The values are of the relaxed structure. One of the face's Cu has moved by 1.3 Å under the layer, and the values include that change of the face.", "rev-vdW-DF2": -1.38, "r²SCAN+rVV10": -1.43, "optB88-vdW": -1.38, "BEEF-vdW": -1.28}, {"member": "bare GaN(10-10)", "note": "At 4.06 molecules per nm².", "rev-vdW-DF2": -0.95, "r²SCAN+rVV10": -0.9, "optB88-vdW": -0.93, "BEEF-vdW": -0.8}, {"member": "bare anatase TiO₂(101)", "note": "At 5.17 molecules per nm². Protons moved as it relaxed. In each cell the molecules have given 1 to the face, where by the equation they give 2. The values are of the relaxed structure.", "rev-vdW-DF2": -1.74, "r²SCAN+rVV10": -1.75, "optB88-vdW": -1.74, "BEEF-vdW": -1.66}, {"member": "bare monoclinic HfO₂(-111)", "note": "At 4.58 molecules per nm².", "rev-vdW-DF2": -1.54, "r²SCAN+rVV10": -1.53, "optB88-vdW": -1.53, "BEEF-vdW": -1.41}, {"member": "bare monoclinic HfO₂(001)", "note": "At 3.79 molecules per nm². One of the face's O has moved by 0.8 Å under the layer, and the values include that change of the face.", "rev-vdW-DF2": -2.26, "r²SCAN+rVV10": -2.32, "optB88-vdW": -2.27, "BEEF-vdW": -2.21}, {"member": "bare monoclinic WO₃(001)", "note": "At 3.69 molecules per nm². Protons moved as it relaxed. In each cell the molecules have given none to the face, where by the equation they give 2. The values are of the relaxed structure.", "rev-vdW-DF2": -2.03, "r²SCAN+rVV10": -2.07, "optB88-vdW": -2.03, "BEEF-vdW": -2.02}, {"member": "bare monoclinic ZrO₂(-111)", "note": "At 4.51 molecules per nm².", "rev-vdW-DF2": -0.91, "r²SCAN+rVV10": -0.87, "optB88-vdW": -0.9, "BEEF-vdW": -0.79}, {"member": "bare rutile SnO₂(110)", "note": "At 3.11 molecules per nm².", "rev-vdW-DF2": -1.95, "r²SCAN+rVV10": -2.01, "optB88-vdW": -1.95, "BEEF-vdW": -1.87}, {"member": "bare rutile TiO₂(110)", "note": "At 3.49 molecules per nm². Protons moved as it relaxed. In each cell the molecules have given 1 to the face, where by the equation they give 2. The values are of the relaxed structure.", "rev-vdW-DF2": -1.89, "r²SCAN+rVV10": -1.94, "optB88-vdW": -1.89, "BEEF-vdW": -1.81}, {"member": "bare wurtzite ZnO(10-10)", "note": "At 4.47 molecules per nm².", "rev-vdW-DF2": -0.54, "r²SCAN+rVV10": -0.45, "optB88-vdW": -0.53, "BEEF-vdW": -0.38}, {"member": "bare α-Al₂O₃(0001)", "note": "At 5.11 molecules per nm².", "rev-vdW-DF2": -0.61, "r²SCAN+rVV10": -0.54, "optB88-vdW": -0.6, "BEEF-vdW": -0.5}], "agreement": {"margin": 0.3, "all methods": {"on_each_member's_sign": {"agree": 12, "disagree": 0}, "on_each_pair's_order": {"agree": 50, "disagree": 0, "too_close_to_tell": 16}}, "r²SCAN+rVV10 against rev-vdW-DF2": {"on_each_member's_sign": {"agree": 12, "disagree": 0}, "on_each_pair's_order": {"agree": 51, "disagree": 0, "too_close_to_tell": 15}, "mean_difference": 0.000833, "mean_absolute_difference_as_percent_of_the_mean_size": 3.3, "mean_absolute_difference_in_changes_between_members_as_percent_of_their_mean_size": 9.0}, "optB88-vdW against rev-vdW-DF2": {"on_each_member's_sign": {"agree": 12, "disagree": 0}, "on_each_pair's_order": {"agree": 51, "disagree": 0, "too_close_to_tell": 15}, "mean_difference": 0.005, "mean_absolute_difference_as_percent_of_the_mean_size": 0.5, "mean_absolute_difference_in_changes_between_members_as_percent_of_their_mean_size": 1.2}, "BEEF-vdW against rev-vdW-DF2": {"on_each_member's_sign": {"agree": 12, "disagree": 0}, "on_each_pair's_order": {"agree": 50, "disagree": 0, "too_close_to_tell": 16}, "mean_difference": 0.101, "mean_absolute_difference_as_percent_of_the_mean_size": 7.2, "mean_absolute_difference_in_changes_between_members_as_percent_of_their_mean_size": 7.2}}}]}